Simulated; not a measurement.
{"property": "ideal tensile strength", "host": "PtCoO2", "host_structure": "delafossite", "load": "tension along [0 0 0 1]", "series": ["Ideal strengths of delafossite PtCoO2", "The ideal strength of delafossite crystals in tension along [0 0 0 1]"], "definition": "The crystal is stretched along [0 0 0 1], which is z, with its atoms and the other five stresses relaxed. The x axis is along [2 -1 -1 0]. The ideal strength is the first peak of the true stress against the engineering strain, along a path that keeps the cell's periodicity and the symmetry that the load leaves. It is an upper bound for a crystal with no defects, and real ones usually fail far below it.", "method": "r²SCAN, PBEsol and RPBE each relaxed the crystal and followed its own path, in VASP 6.6.1 (a patched build), in a cell of 4 atoms with 5,324 k-points and Methfessel–Paxton smearing of 0.2 eV. All values are from plane waves to 600 eV and the PAW datasets Pt_sv_GW, Co_sv_GW and O_GW_new. Stresses were corrected for the basis's Pulay stress. An optimiser of ours relaxed whatever the load's symmetry leaves free, until what was left should change the stress by about 1% or 0.02 GPa, though a point, even the peak, can be some 6% high where the crystal is about to give way. The highest point was then nudged, within that symmetry, and relaxed again more tightly. A fall of under 2% or 0.12 GPa isn't counted as a peak. The peak is the highest calculated point, so its strain can be off by half a step, and its stress can be about 2% low. The runs had no spin. r²SCAN's path was tested near its highest stress, and further back if it was unstable there. The test took the phonons by finite displacements (Phonopy), at the 8 wavevectors of a supercell of 32 atoms with 256 k-points, and long waves in every direction from the elastic constants under that stress. It misses instabilities at other wavevectors, and any that has healed by that strain. Wavevectors are in the conventional cell's reciprocal vectors. There is no spin–orbit coupling, zero-point motion or temperature.", "known_errors": "On the cases calculated so far, the main method missed its check against published measurements, most of them taken from abstracts or at second hand: the limit in tension should be at least the strength of the best whiskers, nanowires and sheets, and was 2.4 times that at the median of 31 axes. But it was over 10% below in 5, mostly fcc metals along [1 1 0], whose measurements are themselves doubtful. Over all, the order was right in 84% of the pairs whose measurements differ by over 30%. In a sample of cases, a finer k-mesh with less smearing moved most peaks by under 1%, but several metals' by up to 7%. Where a curve pauses, the mesh can also decide whether that pause counts as the first peak, and so change the value severalfold. Single points in a second code, our DFT code, on the same structures gave most peak stresses within 2%, and all over 1 GPa within 6%. A metal's first slope is less certain than its peak. ", "doubts": ["Some of these results are doubtful; see the notes after them."], "peak_stress_GPa": {"r2SCAN": 44.2, "PBEsol": 38.3, "RPBE": 30.2}, "agreement": "The methods span 14 GPa, or 37% of their mean size.", "strain_at_the_peak_percent": {"r2SCAN": 12.5, "PBEsol": 12.5, "RPBE": 11.4}, "how_the_path_ends": {"r2SCAN, PBEsol and RPBE": "The stress passes through a smooth peak."}, "earlier_instability": "In r²SCAN the path becomes unstable at about 10.8% strain and 42.7 GPa, which is 97% of its highest stress, by a soft phonon at q = (0, 0, 1.5). Beyond that the crystal would leave this path. It may fail there, or turn into a less symmetric form that carries more, which wasn't followed.", "peak_stress_over_modulus_under_this_load_r2SCAN": 0.071, "unstrained_crystal": {"space_group": "R-3m (166)", "conventional_cell_to_which_the_indices_refer": {"r2SCAN": {"a_ang": 2.823, "c_ang": 17.803, "gamma": 120.0}, "PBEsol": {"a_ang": 2.81, "c_ang": 17.712, "gamma": 120.0}, "RPBE": {"a_ang": 2.881, "c_ang": 18.02, "gamma": 120.0}}, "modulus_under_this_load_from_the_elastic_constants_r2SCAN_GPa": 621, "the_same_from_a_parabola_through_the_path's_first_three_points_r2SCAN_GPa": 625, "structure_r2SCAN": {"cell_ang": [[1.411, 0.815, 5.934], [-1.411, 0.815, 5.934], [0.0, -1.63, 5.934]], "atoms_ang": ["Pt 0.000 0.000 0.000", "Co 0.000 0.000 8.902", "O 0.000 0.000 1.999", "O 0.000 0.000 15.804"]}}, "path_r2SCAN": {"columns": ["strain_percent", "stress_GPa", "energy_meV_per_atom", "volume_change_percent", "strain_along_x_percent", "strain_along_y_percent", "the_Pt–O_bond_that_stretches_most_ang"], "rows": ["0.0 | 0.02 | 0.0 | 0.0 | 0.0 | 0.0 | 1.999", "1.0 | 6.12 | 1.9 | 0.5 | -0.3 | -0.3 | 2.014", "2.5 | 14.7 | 11.8 | 1.2 | -0.6 | -0.6 | 2.038", "5.0 | 26.8 | 44.6 | 2.5 | -1.2 | -1.2 | 2.083", "7.5 | 36.1 | 93.6 | 3.9 | -1.7 | -1.7 | 2.133", "10.0 | 42.0 | 153.8 | 5.4 | -2.1 | -2.1 | 2.194", "12.5 | 44.2 | 219.8 | 7.0 | -2.5 | -2.5 | 2.266", "15.0 | 42.9 | 286.1 | 8.7 | -2.8 | -2.8 | 2.348"]}, "tests_of_stability_r2SCAN": {"columns": ["strain_percent", "lowest_phonon", "stiffness_of_the_softest_long_wave_GPa"], "rows": ["7.5 | 2.46 THz at q = (0, 0, 1.5) | 69.1", "10.0 | 2.33 THz at q = (0, 0, 1.5) | 61.4", "12.5 | 3.25i THz at q = (0, 0, 1.5) | 17.3"]}, "path_PBEsol_strain_percent_and_stress_GPa": "0.0 -0.01; 1.0 5.36; 2.5 12.8; 5.0 23.6; 7.5 31.8; 10.0 36.7; 12.5 38.3; 13.8 37.9; 15.0 36.6", "path_RPBE_strain_percent_and_stress_GPa": "0.0 0.01; 1.0 4.58; 2.5 11.0; 5.0 19.9; 7.5 26.4; 10.0 29.8; 11.4 30.2; 12.5 30.0; 13.8 28.9; 15.0 27.6", "at_the_highest_stress_r2SCAN": {"space_group": "R-3m (166)", "stresses_xx_yy_zz_yz_xz_xy_GPa_tension_positive": [0.04, 0.04, 44.2, 0.0, 0.0, 0.0], "bonds_in_the_cell_with_their_lengths_unstrained_and_here_ang": ["2 Pt–O: 2.00 to 2.27", "6 Co–O: 1.90 to 1.92"], "structure": {"cell_ang": [[1.377, 0.795, 6.676], [-1.377, 0.795, 6.676], [0.0, -1.59, 6.676]], "atoms_ang": ["Pt 0.000 0.000 0.000", "Co 0.000 0.000 10.014", "O 0.000 0.000 2.266", "O 0.000 0.000 17.763"]}}, "notes_on_the_results": {"doubts": ["At the highest stress, r²SCAN has a state with moments of up to 0.15 μB that is 1.1 meV an atom lower. On the same structure its stress is about 43.6 GPa, against 44.2 without spin."]}, "run_times": ["r²SCAN relaxation of the crystal, in VASP (4 atoms): 6,281 s on 16 vCPUs (AMD EPYC).", "r²SCAN relaxations along the path, in VASP, 5 runs (4 atoms): 1,213 to 1,979 s each on 16 vCPUs (AMD EPYC).", "r²SCAN single point at the peak, and a trial of moments, in VASP (4 atoms): 2,355 s on 16 vCPUs (AMD EPYC).", "r²SCAN phonons and stiffness of the unstrained crystal, in VASP (32 atoms): 22,927 s on 32 vCPUs (AMD EPYC).", "r²SCAN phonons and stiffness of the strained crystal, in VASP, 3 runs (32 atoms): 21,268 to 33,708 s each on 32 vCPUs (AMD EPYC, Intel Xeon).", "PBEsol relaxation of the crystal, in VASP (4 atoms): 387 s on 16 vCPUs (AMD EPYC).", "PBEsol relaxations along the path, in VASP, 2 runs (4 atoms): 1,008 to 1,306 s each on 16 vCPUs (AMD EPYC, Intel Xeon).", "RPBE relaxation of the crystal, in VASP (4 atoms): 739 s on 16 vCPUs (AMD EPYC).", "RPBE relaxations along the path, in VASP, 2 runs (4 atoms): 1,344 to 1,482 s each on 16 vCPUs (AMD EPYC)."]}